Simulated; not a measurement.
{"material": "C2/m Al₂O₃(100) on Fm-3m LaAs(100)", "family": "junctions of semiconductors and insulators", "design": {"substrate": "LaAs", "film": "Al2O3 C2/m", "fit": 1}, "method": "Our DFT code. r²SCAN+rVV10 with PAW at 480 eV and a dipole correction, on two stoichiometric slabs that meet at one interface, in vacuum. A metal's slab is about 12 Å thick, and another's about 18 to 22 Å, or less in the densest crystals. The learned potential PET-MAD, with D3, thins the strained film, relaxes each slab's far face, and searches the placings of a few stored endings. It moves a magnetic metal, and some other magnets, only as a whole, and those thin as a usual metal does. For up to three pairs of endings, DFT then relaxes up to 6 Å on each side of the interface, with the rest of the film rigid, and the same atoms of each slab alone. The values are those of the pair with the highest work of separation less the cost of its two cuts, which is the potential's less what the bare slabs gain in DFT. Band edges are the unstrained bulk crystals' in HSE06, plus spin–orbit shifts from r²SCAN in VASP where an element is as heavy as Cu (in a magnet, only with Se, Br, Te or I). They are lined up by the atoms' potentials in each slab's middle, and followed to the interface along any field there. Where a metal's carriers enter r²SCAN's own bands, they are read just behind the relaxed atoms. The crystals were relaxed once beforehand in VASP's r²SCAN+rVV10, and PET-MAD ranked their faces.", "check_against_measurements": {"summary": "The valence offsets were compared with published measurements on 103 pairs, whatever face was measured, and the conduction offsets on 40, many of them derived from measured gaps. They were 0.91 and 0.93 eV off (root mean square). Half of the valence offsets were within 0.38 eV, but 19 missed by over 1 eV, and the worst by 3.9 eV. Sorted afterwards, those with a face that is said to be made neutral by a partly filled plane, or with a warning of a field, did no better than predicting no change, and those with a gap of over 6 eV were about 1.2 eV off. The work and the dipole are unchecked. About a fifth of the library was added after this comparison: most of its magnets, ordered alloys and semimetals, every crystal of over 24 atoms, and those with Pr, Nd or a noble gas.", "properties": {"valence offset": {"bar": "missed, with a mean error in a change of 0.92 eV, against a bar of 0.35 and 1.76 for predicting no change", "least_change_taken_as_resolved": "0.95 eV"}, "conduction offset": {"bar": "missed, with a mean error in a change of 0.70 eV, against a bar of 0.35 and 1.42 for predicting no change", "least_change_taken_as_resolved": "0.95 eV"}}}, "known_limit": "Our DFT code often warns that a k-mesh, which is shifted off Γ, lacks the crystal's symmetry. For 107 bulk crystals with that warning, the HSE06 gaps were within 0.1 eV of VASP's. Its effect on the slabs is untested.", "no_result": "LaAs has no gap in HSE06 with spin–orbit coupling.", "run_times": ["r²SCAN+rVV10 potentials and edges of a bulk crystal in our DFT code, 2 runs (2 to 10 atoms): 5 s each on 16 vCPUs (AMD EPYC, Intel Xeon).", "HSE06 band edges of a bulk crystal in our DFT code, 2 runs (2 to 10 atoms): 5 to 27 s each on 16 vCPUs (AMD EPYC, Intel Xeon).", "structure search with the learned potential PET-MAD and D3 (264 atoms): 587 s on 16 vCPUs (AMD EPYC)."]}